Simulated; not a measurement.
{"material": "P4₂/mbc PdSe(110) on P4₂/mnm MgH₂(110)", "family": "junctions of semiconductors and insulators", "design": {"substrate": "MgH2", "film": "PdSe", "fit": 1}, "method": "One abrupt interface between two stoichiometric slabs in vacuum, at 0 K, with the film strained to the substrate. Indices are on the axes of each space group's standard setting. Each crystal was relaxed beforehand in r²SCAN+rVV10 in VASP. The learned potential PET-MAD ranked its faces and endings, and with D3 chose the arrangement, and but for magnetic metals and some other magnets set the film's thinning and inner displacements and each slab's far face, which DFT holds as they are. r²SCAN+rVV10 in our DFT code (PAW, 480 eV, dipole correction) relaxed up to 6 Å on each side of the interface, and the same atoms of each slab alone, for up to three pairs of endings. The values are those of the pair with the highest work of separation less the cost of its two cuts, which is the potential's less what the bare slabs gain in DFT. Band edges are those of the unstrained bulk crystals in HSE06, plus any spin–orbit shift from r²SCAN in VASP, lined up by the atoms' potentials in each slab's middle, and followed to the interface along any field there.", "check_against_measurements": {"summary": "The valence offsets were compared with published measurements on 103 pairs, whatever face was measured, and the conduction offsets on 40, many of them derived from measured gaps. They were 0.91 and 0.93 eV off (root mean square). Half of the valence offsets were within 0.38 eV, but 19 missed by over 1 eV, and the worst by 3.9 eV. Sorted afterwards, those with a face that is said to be made neutral by a partly filled plane, or with a warning of a field, did no better than predicting no change, and those with a gap of over 6 eV were about 1.2 eV off. The work and the dipole are unchecked. About a fifth of the library was added after this comparison: most of its magnets, ordered alloys and semimetals, every crystal of over 24 atoms, and those with Pr, Nd or a noble gas.", "properties": {"valence offset": {"bar": "missed, with a mean error in a change of 0.92 eV, against a bar of 0.35 and 1.76 for predicting no change", "least_change_taken_as_resolved": "0.95 eV"}, "conduction offset": {"bar": "missed, with a mean error in a change of 0.70 eV, against a bar of 0.35 and 1.42 for predicting no change", "least_change_taken_as_resolved": "0.95 eV"}}}, "warnings": ["Only those faces of PdSe that have small cells were tried, so it may have one of lower energy.", "Nothing tests how far the two crystals would react in time, or whether this interface could be grown. Other faces, endings or oxygen contents can give very different values."], "caution": "Some of these results are doubtful; see the notes after them.", "substrate": {"formula": "MgH2", "space_group": "P4_2/mnm", "lattice_lengths_A": [4.468, 4.468, 2.988], "face": "(110)", "cells_in_the_ending": 1, "outer_planes_before_relaxing": "H, Mg₂H₂ at 1.2 Å, H at 2.5 Å", "on_the_relaxed_bare_face": "each element's outermost atom lies at a depth of 0.0 Å for H and 1.1 Å for Mg", "hse06_gap_eV": 4.88, "r2scan_rvv10_gap_without_spin_orbit_coupling_eV": 4.37, "spin_orbit_coupling_included": false, "bare_ionisation_energy_eV": 7.17, "bare_electron_affinity_eV": 2.29}, "film": {"formula": "PdSe", "space_group": "P4_2/mbc", "lattice_lengths_A": [11.649, 11.649, 7.026], "face": "(110)", "cells_in_the_ending": 1, "outer_planes_before_relaxing": "Se₄, Pd₂ at 1.3 Å, Pd₂ at 1.6 Å, Pd₂ at 2.0 Å", "on_the_relaxed_bare_face": "each element's outermost atom lies at a depth of 0.0 Å for Se and 1.4 Å for Pd", "note": "The lattice lengths are the unstrained crystal's, and the bare levels the strained film's.", "hse06_gap_eV": 0.91, "r2scan_rvv10_gap_without_spin_orbit_coupling_eV": 0.36, "spin_orbit_coupling_included": true, "bare_ionisation_energy_eV": 5.72, "bare_electron_affinity_eV": 4.81}, "fit": "1 cell of PdSe(110) on 6 of MgH₂(110), with [001] along [1-11], in 113.3 Å² and 360 atoms; the film is strained by +1.1% and −3.2% in the plane and +1.5% along its normal", "values": {"valence_offset_eV": 1.76, "conduction_offset_eV": -2.21, "work_of_separation_J_per_m2": 0.51, "shortest_distance_across_A": 1.48, "interface_dipole_eV": 0.31, "alignment": "straddling (type I), with the lower conduction edge in PdSe and the higher valence edge in PdSe"}, "standard_errors": {}, "definitions": {"valence_offset_eV": "The film's valence edge less the substrate's.", "conduction_offset_eV": "The film's conduction edge less the substrate's.", "work_of_separation_J_per_m2": "The energy to part the interface into two relaxed slabs, with the film still strained.", "shortest_distance_across_A": "The shortest distance between an atom of the substrate and one of the film.", "interface_dipole_eV": "How far joining raises the film's levels against the substrate's, from where a common vacuum level puts them."}, "search": ["the learned potential PET-MAD, with D3's dispersion, relaxed 32 placings, and has a work of separation of 0.56 J/m² for this one", "MgH₂ ends, before relaxing and in one cell of its face, in H, Mg₂H₂ at 1.2 Å, H at 2.5 Å", "PdSe ends, before relaxing and in one cell of its face, in Se₄, Pd₂ at 1.3 Å, Pd₂ at 1.6 Å, Pd₂ at 2.0 Å"], "other_endings": [], "bonding": "shortest distance across 1.48 Å (Se–H, the film's atom first); contacts within 1.17 times their covalent radii and 0.7 Å of both atoms' shortest: Se–H 1.8 per nm² at 1.48–1.51 Å, Se–Mg 3.5 per nm² at 2.70–2.81 Å", "structure": {"cell_A": [[2.988, 6.318, 0.0], [-14.938, 6.318, 0.0], [0.0, 0.0, 60.48]], "symbols": "H Mg Mg H H H H Mg Mg H H H H Mg Mg H H H H Mg Mg H H H H Mg Mg H H H H Mg Mg H H H H Mg Mg H H H H Mg Mg H H H H Mg Mg H H H H Mg Mg H H H H Mg Mg H H H H Mg Mg H H H H Mg Mg H H H H Mg Mg H H H H Mg Mg H H H H Mg Mg H H H H Mg Mg H H H H Mg Mg H H H H Mg Mg H H H H Mg Mg H H H H Mg Mg H H H H Mg Mg H H H H Mg Mg H H H H Mg Mg H H H H Mg Mg H H H H Mg Mg H H H H Mg Mg H H H H Mg Mg H H H H Mg Mg H H H H Mg Mg H H H H Mg Mg H H H H Mg Mg H H H H Mg Mg H H H H Mg Mg H H H H Mg Mg H H H H Mg Mg H H H Se Se Se Se Pd Pd Pd Pd Pd Pd Pd Pd Se Se Se Se Se Se Pd Pd Pd Pd Pd Pd Se Se Se Se Pd Pd Se Se Se Se Se Se Pd Pd Pd Pd Pd Pd Pd Pd Se Se Se Se Se Se Se Se Pd Pd Pd Pd Pd Pd Pd Pd Se Se Se Se Se Se Pd Pd Pd Pd Pd Pd Se Se Se Se Pd Pd Se Se Se Se Se Se Pd Pd Pd Pd Pd Pd Pd Pd Se Se Se Se Se Se Se Se Pd Pd Pd Pd Pd Pd Pd Pd Se Se Se Se Se Se Pd Pd Pd Pd Pd Pd Se Se Se Se Pd Pd Se Se Se Se Se Se Pd Pd Pd Pd Pd Pd Pd Pd Se Se Se Se", "substrate_atoms": 216, "positions_from_the_learned_potential_A": [[-11.94, 6.31, 7.45], [-11.95, 9.47, 8.91], [-10.45, 6.31, 8.55], [-10.45, 8.28, 8.68], [-10.45, 10.65, 8.66], [-11.95, 6.31, 9.96], [-11.95, 9.48, 10.75], [-11.95, 6.31, 11.88], [-10.46, 9.47, 11.99], [-10.46, 11.39, 11.95], [-10.46, 7.56, 11.95], [-11.95, 9.48, 13.16], [-11.95, 6.32, 13.86], [-11.95, 9.48, 15.09], [-10.46, 6.32, 15.09], [-10.46, 8.24, 15.09], [-10.46, 10.71, 15.09], [-11.95, 6.32, 16.32], [-11.95, 9.48, 17.02], [-11.95, 6.32, 18.25], [-10.46, 9.48, 18.25], [-10.46, 11.4, 18.25], [-10.46, 7.55, 18.25], [-11.95, 9.48, 19.48], [-11.95, 6.32, 20.17], [-11.98, 9.48, 21.4], [-10.47, 6.32, 21.4], [-10.47, 8.25, 21.42], [-10.46, 10.71, 21.41], [-12.01, 6.3, 22.6], [-12.12, 9.57, 23.27], [-11.94, 6.38, 24.5], [-10.62, 9.49, 24.43], [-10.48, 11.44, 24.53], [-10.49, 7.61, 24.12], [-11.91, 9.47, 25.76], [-8.95, 6.31, 7.45], [-8.96, 9.47, 8.91], [-7.46, 6.31, 8.55], [-7.47, 8.28, 8.68], [-7.47, 10.65, 8.66], [-8.96, 6.31, 9.96], [-8.96, 9.48, 10.75], [-8.96, 6.31, 11.88], [-7.47, 9.47, 11.99], [-10.46, 5.07, 11.95], [-7.47, 7.56, 11.95], [-8.96, 9.48, 13.16], [-8.96, 6.32, 13.86], [-8.96, 9.48, 15.09], [-7.47, 6.32, 15.09], [-7.47, 8.24, 15.09], [-7.47, 10.71, 15.09], [-8.96, 6.32, 16.32], [-8.96, 9.48, 17.02], [-8.96, 6.32, 18.25], [-7.47, 9.48, 18.25], [-10.46, 5.08, 18.25], [-7.47, 7.55, 18.25], [-8.96, 9.48, 19.48], [-8.96, 6.32, 20.17], [-8.97, 9.48, 21.43], [-7.46, 6.3, 21.41], [-7.47, 8.24, 21.44], [-7.47, 10.71, 21.44], [-8.96, 6.34, 22.55], [-8.97, 9.52, 23.42], [-9.02, 6.32, 24.41], [-7.43, 9.48, 24.62], [-10.46, 5.04, 24.35], [-7.59, 7.54, 24.56], [-9.92, 11.18, 26.78], [-5.96, 6.31, 7.45], [-5.97, 9.47, 8.91], [-4.47, 6.31, 8.55], [-4.48, 8.28, 8.68], [-7.47, 4.33, 8.66], [-5.97, 6.31, 9.96], [-5.97, 9.48, 10.75], [-5.97, 6.31, 11.88], [-4.48, 9.47, 11.99], [-7.47, 5.07, 11.95], [-4.48, 7.56, 11.95], [-5.98, 9.48, 13.16], [-5.98, 6.32, 13.86], [-5.98, 9.48, 15.09], [-4.48, 6.32, 15.09], [-4.48, 8.24, 15.09], [-7.47, 4.39, 15.09], [-5.98, 6.32, 16.32], [-5.98, 9.48, 17.02], [-5.98, 6.32, 18.25], [-7.47, 3.16, 18.25], [-7.47, 5.08, 18.25], [-4.48, 7.55, 18.25], [-5.98, 9.48, 19.48], [-5.98, 6.32, 20.17], [-5.97, 9.46, 21.43], [-4.48, 6.32, 21.4], [-4.46, 8.24, 21.42], [-7.47, 4.38, 21.42], [-5.96, 6.34, 22.66], [-5.96, 9.37, 23.4], [-5.96, 6.44, 24.62], [-7.29, 3.12, 24.48], [-7.51, 5.05, 24.29], [-4.36, 7.54, 24.28], [-8.39, 5.5, 26.59], [-2.98, 6.31, 7.45], [-5.97, 3.15, 8.91], [-1.48, 6.31, 8.55], [-4.48, 1.96, 8.68], [-4.48, 4.33, 8.66], [-2.99, 6.31, 9.96], [-5.97, 3.16, 10.75], [-2.99, 6.31, 11.88], [-4.48, 3.15, 11.99], [-4.48, 5.07, 11.95], [-1.49, 7.56, 11.95], [-5.98, 3.16, 13.16], [-2.99, 6.32, 13.86], [-5.98, 3.16, 15.09], [-1.49, 6.32, 15.09], [-4.48, 1.93, 15.09], [-4.48, 4.39, 15.09], [-2.99, 6.32, 16.32], [-5.98, 3.16, 17.02], [-2.99, 6.32, 18.25], [-4.48, 3.16, 18.25], [-4.48, 5.08, 18.25], [-1.49, 7.55, 18.25], [-5.98, 3.16, 19.48], [-2.99, 6.32, 20.17], [-5.94, 3.16, 21.4], [-1.49, 6.31, 21.34], [-4.45, 1.91, 21.38], [-4.46, 4.41, 21.35], [-2.94, 6.23, 22.57], [-5.8, 3.21, 23.28], [-2.95, 6.34, 24.4], [-4.4, 3.19, 24.78], [-4.44, 5.2, 24.79], [-1.44, 7.53, 24.59], [-5.95, 3.02, 25.76], [-11.94, 12.63, 7.45], [0.0, 3.15, 8.91], [-13.43, 6.31, 8.55], [-13.44, 8.28, 8.68], [1.5, 4.33, 8.66], [-11.95, 12.63, 9.96], [0.0, 3.16, 10.75], [-11.95, 12.63, 11.88], [-13.44, 9.47, 11.99], [1.49, 5.07, 11.95], [-13.44, 7.56, 11.95], [0.0, 3.16, 13.16], [0.0, 0.0, 13.86], [0.0, 3.16, 15.09], [-13.44, 6.32, 15.09], [-13.44, 8.24, 15.09], [1.49, 4.39, 15.09], [0.0, 0.0, 16.32], [0.0, 3.16, 17.02], [0.0, 0.0, 18.25], [1.49, 3.16, 18.25], [1.49, 5.08, 18.25], [-13.44, 7.55, 18.25], [0.0, 3.16, 19.48], [0.0, 0.0, 20.17], [-0.01, 3.16, 21.46], [-13.45, 6.31, 21.36], [-13.47, 8.23, 21.38], [1.47, 4.41, 21.33], [2.96, 6.31, 22.57], [-0.01, 3.21, 23.41], [-0.01, 0.02, 24.4], [1.44, 3.18, 24.81], [1.5, 5.16, 24.74], [-13.49, 7.53, 24.66], [-0.0, 3.16, 25.96], [0.01, 6.31, 7.45], [-2.98, 3.15, 8.91], [1.5, 6.31, 8.55], [-1.49, 1.96, 8.68], [-1.49, 4.33, 8.66], [0.0, 6.31, 9.96], [-2.99, 3.16, 10.75], [0.0, 6.31, 11.88], [-1.49, 3.15, 11.99], [-1.49, 5.07, 11.95], [-1.49, 1.24, 11.95], [-2.99, 3.16, 13.16], [0.0, 6.32, 13.86], [-2.99, 3.16, 15.09], [1.49, 6.32, 15.09], [-1.49, 1.93, 15.09], [-1.49, 4.39, 15.09], [0.0, 6.32, 16.32], [-2.99, 3.16, 17.02], [0.0, 6.32, 18.25], [-1.49, 3.16, 18.25], [-1.49, 5.08, 18.25], [-1.49, 1.23, 18.25], [-2.99, 3.16, 19.48], [0.0, 6.32, 20.17], [-2.97, 3.17, 21.46], [1.49, 6.32, 21.34], [-1.5, 1.91, 21.41], [-1.48, 4.4, 21.36], [0.01, 6.28, 22.59], [-2.94, 3.24, 23.41], [0.02, 6.34, 24.43], [-1.48, 3.18, 24.83], [-1.47, 5.16, 24.76], [-1.48, 1.22, 24.64], [-2.96, 3.11, 25.95], [-6.3, 8.66, 53.02], [-7.85, 5.32, 52.97], [-10.02, 6.48, 52.99], [-8.6, 9.46, 53.03], [-6.19, 6.61, 51.66], [-11.68, 5.21, 51.68], [-8.82, 7.76, 51.26], [-9.05, 4.04, 51.25], [-4.85, 2.18, 50.02], [-12.87, 9.56, 49.75], [-2.0, 2.44, 49.86], [-0.02, 6.28, 49.97], [-5.66, 4.66, 50.09], [-4.32, 7.58, 50.17], [-12.17, 7.16, 50.08], [-10.56, 10.56, 50.13], [-7.45, 9.06, 49.75], [-8.93, 5.91, 49.7], [-14.27, 6.36, 49.14], [-3.59, 5.51, 49.12], [-7.19, 5.21, 48.18], [-9.16, 9.81, 48.23], [-10.66, 6.65, 48.18], [-5.73, 8.32, 48.23], [-3.03, 3.43, 48.04], [1.57, 5.36, 48.39], [0.04, 2.28, 48.43], [-1.56, 6.5, 48.23], [-5.0, 2.34, 47.28], [-13.01, 9.59, 47.08], [-8.93, 5.92, 46.57], [-7.44, 9.08, 46.64], [-10.75, 10.28, 46.47], [-12.1, 7.43, 46.39], [-4.13, 7.89, 46.47], [-5.76, 4.42, 46.39], [0.03, 5.93, 46.36], [-1.46, 2.76, 46.3], [-14.04, 6.18, 45.49], [-3.82, 5.67, 45.49], [-7.51, 7.22, 45.09], [-10.35, 4.63, 45.09], [-10.62, 8.53, 44.75], [-7.24, 3.32, 44.75], [1.7, 5.41, 44.63], [0.06, 1.95, 44.55], [-2.98, 3.58, 44.55], [-1.64, 6.44, 44.63], [-10.6, 6.44, 43.44], [-8.95, 9.9, 43.52], [-5.92, 8.27, 43.52], [-7.26, 5.41, 43.43], [-13.22, 9.64, 43.32], [-4.65, 2.21, 43.32], [-1.4, 4.63, 42.97], [-1.53, 0.9, 42.98], [-12.78, 5.67, 42.58], [-5.08, 6.18, 42.57], [-8.93, 5.93, 41.71], [-7.43, 9.09, 41.77], [-13.09, 7.89, 41.59], [-11.74, 10.74, 41.68], [-4.78, 3.96, 41.6], [-3.14, 7.43, 41.68], [0.03, 5.92, 41.5], [-1.46, 2.76, 41.43], [-6.89, 3.18, 40.62], [-10.97, 8.67, 40.61], [0.23, 2.05, 39.82], [-1.66, 6.65, 39.88], [-3.16, 3.49, 39.82], [1.72, 5.2, 39.88], [-10.39, 6.49, 39.82], [-5.98, 8.52, 39.89], [-7.47, 5.36, 39.82], [-8.89, 9.65, 39.89], [-12.47, 5.51, 39.1], [-5.39, 6.34, 39.09], [-1.46, 2.76, 38.21], [0.03, 5.92, 38.28], [-3.28, 7.12, 38.11], [-4.63, 4.27, 38.03], [-11.6, 11.05, 38.11], [-13.23, 7.58, 38.03], [-7.44, 9.09, 38.0], [-8.93, 5.92, 37.94], [-6.58, 3.02, 37.13], [-11.29, 8.83, 37.13], [-0.04, 4.06, 36.73], [-2.88, 1.47, 36.73], [-3.15, 5.37, 36.39], [-14.71, 6.48, 36.39], [-5.77, 8.57, 36.27], [-7.41, 5.11, 36.19], [-10.45, 6.74, 36.18], [-9.11, 9.6, 36.27], [-3.14, 3.28, 35.08], [-1.49, 6.74, 35.16], [1.55, 5.11, 35.16], [0.21, 2.25, 35.07], [-5.75, 6.48, 34.96], [-12.12, 5.37, 34.96], [-8.86, 7.79, 34.61], [-9.0, 4.06, 34.61], [-5.31, 2.51, 34.21], [-12.55, 9.34, 34.21], [-1.46, 2.77, 33.35], [0.03, 5.93, 33.41], [-5.62, 4.73, 33.23], [-4.27, 7.58, 33.32], [-12.24, 7.12, 33.24], [-10.61, 10.59, 33.32], [-7.44, 9.08, 33.13], [-8.93, 5.92, 33.07], [-14.37, 6.37, 32.46], [-3.36, 5.41, 32.65], [-7.19, 5.26, 31.46], [-9.14, 9.88, 31.52], [-10.62, 6.71, 31.46], [-5.7, 8.39, 31.51], [-2.97, 3.3, 31.4], [1.58, 5.34, 31.65], [0.08, 2.2, 31.46], [-1.43, 6.34, 31.33], [-5.03, 2.25, 30.71], [-12.85, 9.54, 30.69], [-8.85, 6.1, 29.83], [-7.37, 9.29, 29.95], [-10.8, 10.46, 29.76], [-12.16, 7.45, 29.66], [-4.11, 7.76, 29.7], [-5.64, 4.39, 29.76], [0.56, 6.4, 29.85], [-1.42, 2.58, 29.68], [-14.59, 6.6, 29.71], [-3.34, 5.35, 29.97], [-7.38, 7.44, 28.42], [-10.31, 4.81, 28.36], [-10.65, 8.65, 28.12], [-7.07, 3.33, 28.08], [-10.49, 6.65, 26.74], [-9.04, 10.01, 26.92], [-5.87, 8.61, 26.71], [-6.96, 5.51, 27.02]], "relaxed_positions_A": [[-11.94, 6.31, 7.45], [-11.95, 9.47, 8.91], [-10.45, 6.31, 8.55], [-10.45, 8.28, 8.68], [-10.45, 10.65, 8.66], [-11.95, 6.31, 9.96], [-11.95, 9.48, 10.75], [-11.95, 6.31, 11.88], [-10.46, 9.47, 11.99], [-10.46, 11.39, 11.95], [-10.46, 7.56, 11.95], [-11.95, 9.48, 13.16], [-11.95, 6.32, 13.86], [-11.95, 9.48, 15.09], [-10.46, 6.32, 15.09], [-10.46, 8.24, 15.09], [-10.46, 10.71, 15.09], [-11.95, 6.32, 16.32], [-11.95, 9.48, 17.02], [-11.95, 6.32, 18.25], [-10.46, 9.48, 18.25], [-10.46, 11.4, 18.25], [-10.46, 7.55, 18.25], [-11.95, 9.48, 19.48], [-11.95, 6.32, 20.17], [-11.98, 9.48, 21.4], [-10.47, 6.32, 21.42], [-10.46, 8.25, 21.43], [-10.46, 10.71, 21.42], [-12.01, 6.3, 22.63], [-12.1, 9.55, 23.29], [-11.93, 6.36, 24.56], [-10.62, 9.48, 24.46], [-10.48, 11.43, 24.57], [-10.48, 7.59, 24.19], [-11.9, 9.46, 25.78], [-8.95, 6.31, 7.45], [-8.96, 9.47, 8.91], [-7.46, 6.31, 8.55], [-7.47, 8.28, 8.68], [-7.47, 10.65, 8.66], [-8.96, 6.31, 9.96], [-8.96, 9.48, 10.75], [-8.96, 6.31, 11.88], [-7.47, 9.47, 11.99], [-10.46, 5.07, 11.95], [-7.47, 7.56, 11.95], [-8.96, 9.48, 13.16], [-8.96, 6.32, 13.86], [-8.96, 9.48, 15.09], [-7.47, 6.32, 15.09], [-7.47, 8.24, 15.09], [-7.47, 10.71, 15.09], [-8.96, 6.32, 16.32], [-8.96, 9.48, 17.02], [-8.96, 6.32, 18.25], [-7.47, 9.48, 18.25], [-10.46, 5.08, 18.25], [-7.47, 7.55, 18.25], [-8.96, 9.48, 19.48], [-8.96, 6.32, 20.17], [-8.96, 9.48, 21.43], [-7.46, 6.3, 21.4], [-7.47, 8.24, 21.45], [-7.47, 10.7, 21.46], [-8.95, 6.32, 22.57], [-8.98, 9.5, 23.46], [-9.0, 6.31, 24.44], [-7.44, 9.47, 24.63], [-10.45, 5.04, 24.38], [-7.54, 7.52, 24.58], [-10.05, 11.19, 26.99], [-5.96, 6.31, 7.45], [-5.97, 9.47, 8.91], [-4.47, 6.31, 8.55], [-4.48, 8.28, 8.68], [-7.47, 4.33, 8.66], [-5.97, 6.31, 9.96], [-5.97, 9.48, 10.75], [-5.97, 6.31, 11.88], [-4.48, 9.47, 11.99], [-7.47, 5.07, 11.95], [-4.48, 7.56, 11.95], [-5.98, 9.48, 13.16], [-5.98, 6.32, 13.86], [-5.98, 9.48, 15.09], [-4.48, 6.32, 15.09], [-4.48, 8.24, 15.09], [-7.47, 4.39, 15.09], [-5.98, 6.32, 16.32], [-5.98, 9.48, 17.02], [-5.98, 6.32, 18.25], [-7.47, 3.16, 18.25], [-7.47, 5.08, 18.25], [-4.48, 7.55, 18.25], [-5.98, 9.48, 19.48], [-5.98, 6.32, 20.17], [-5.97, 9.46, 21.44], [-4.48, 6.31, 21.39], [-4.47, 8.22, 21.41], [-7.47, 4.37, 21.42], [-5.96, 6.31, 22.64], [-5.94, 9.36, 23.44], [-5.97, 6.3, 24.55], [-7.31, 3.06, 24.58], [-7.52, 5.02, 24.37], [-4.4, 7.47, 24.43], [-8.29, 5.83, 26.64], [-2.98, 6.31, 7.45], [-5.97, 3.15, 8.91], [-1.48, 6.31, 8.55], [-4.48, 1.96, 8.68], [-4.48, 4.33, 8.66], [-2.99, 6.31, 9.96], [-5.97, 3.16, 10.75], [-2.99, 6.31, 11.88], [-4.48, 3.15, 11.99], [-4.48, 5.07, 11.95], [-1.49, 7.56, 11.95], [-5.98, 3.16, 13.16], [-2.99, 6.32, 13.86], [-5.98, 3.16, 15.09], [-1.49, 6.32, 15.09], [-4.48, 1.93, 15.09], [-4.48, 4.39, 15.09], [-2.99, 6.32, 16.32], [-5.98, 3.16, 17.02], [-2.99, 6.32, 18.25], [-4.48, 3.16, 18.25], [-4.48, 5.08, 18.25], [-1.49, 7.55, 18.25], [-5.98, 3.16, 19.48], [-2.99, 6.32, 20.17], [-5.95, 3.15, 21.42], [-1.49, 6.31, 21.35], [-4.46, 1.91, 21.39], [-4.47, 4.39, 21.38], [-2.94, 6.26, 22.58], [-5.86, 3.14, 23.31], [-2.95, 6.28, 24.43], [-4.4, 3.14, 24.76], [-4.43, 5.11, 24.71], [-1.45, 7.49, 24.64], [-5.92, 3.04, 25.79], [-11.94, 12.63, 7.45], [0.0, 3.15, 8.91], [-13.43, 6.31, 8.55], [-13.44, 8.28, 8.68], [1.5, 4.33, 8.66], [-11.95, 12.63, 9.96], [0.0, 3.16, 10.75], [-11.95, 12.63, 11.88], [-13.44, 9.47, 11.99], [1.49, 5.07, 11.95], [-13.44, 7.56, 11.95], [0.0, 3.16, 13.16], [0.0, 0.0, 13.86], [0.0, 3.16, 15.09], [-13.44, 6.32, 15.09], [-13.44, 8.24, 15.09], [1.49, 4.39, 15.09], [0.0, 0.0, 16.32], [0.0, 3.16, 17.02], [0.0, 0.0, 18.25], [1.49, 3.16, 18.25], [1.49, 5.08, 18.25], [-13.44, 7.55, 18.25], [0.0, 3.16, 19.48], [0.0, 0.0, 20.17], [-0.01, 3.16, 21.47], [-13.44, 6.32, 21.37], [-13.46, 8.24, 21.38], [1.48, 4.4, 21.37], [2.97, 6.32, 22.59], [-0.01, 3.17, 23.41], [-0.0, 0.01, 24.43], [1.44, 3.16, 24.81], [1.5, 5.13, 24.74], [-13.47, 7.5, 24.71], [0.0, 3.15, 25.96], [0.01, 6.31, 7.45], [-2.98, 3.15, 8.91], [1.5, 6.31, 8.55], [-1.49, 1.96, 8.68], [-1.49, 4.33, 8.66], [0.0, 6.31, 9.96], [-2.99, 3.16, 10.75], [0.0, 6.31, 11.88], [-1.49, 3.15, 11.99], [-1.49, 5.07, 11.95], [-1.49, 1.24, 11.95], [-2.99, 3.16, 13.16], [0.0, 6.32, 13.86], [-2.99, 3.16, 15.09], [1.49, 6.32, 15.09], [-1.49, 1.93, 15.09], [-1.49, 4.39, 15.09], [0.0, 6.32, 16.32], [-2.99, 3.16, 17.02], [0.0, 6.32, 18.25], [-1.49, 3.16, 18.25], [-1.49, 5.08, 18.25], [-1.49, 1.23, 18.25], [-2.99, 3.16, 19.48], [0.0, 6.32, 20.17], [-2.98, 3.16, 21.46], [1.49, 6.32, 21.35], [-1.49, 1.91, 21.41], [-1.48, 4.39, 21.39], [0.01, 6.29, 22.61], [-2.94, 3.17, 23.4], [0.02, 6.31, 24.46], [-1.48, 3.15, 24.84], [-1.46, 5.12, 24.74], [-1.48, 1.19, 24.68], [-2.97, 3.12, 25.94], [-6.24, 8.64, 53.21], [-7.78, 5.3, 53.16], [-9.95, 6.46, 53.17], [-8.53, 9.45, 53.22], [-6.12, 6.59, 51.85], [-11.61, 5.19, 51.87], [-8.76, 7.75, 51.45], [-8.99, 4.02, 51.44], [-4.78, 2.16, 50.21], [-12.8, 9.55, 49.94], [-1.93, 2.42, 50.05], [0.04, 6.26, 50.16], [-5.59, 4.64, 50.28], [-4.25, 7.56, 50.36], [-12.1, 7.14, 50.27], [-10.49, 10.55, 50.32], [-7.38, 9.04, 49.94], [-8.86, 5.89, 49.89], [-14.2, 6.34, 49.33], [-3.52, 5.49, 49.31], [-7.12, 5.2, 48.37], [-9.1, 9.79, 48.42], [-10.59, 6.63, 48.37], [-5.66, 8.3, 48.42], [-2.97, 3.41, 48.23], [1.64, 5.34, 48.58], [0.11, 2.26, 48.62], [-1.5, 6.48, 48.42], [-4.94, 2.32, 47.47], [-12.94, 9.57, 47.27], [-8.86, 5.91, 46.76], [-7.37, 9.07, 46.83], [-10.68, 10.26, 46.66], [-12.04, 7.41, 46.58], [-4.06, 7.87, 46.66], [-5.69, 4.4, 46.58], [0.1, 5.91, 46.55], [-1.4, 2.75, 46.49], [-13.98, 6.16, 45.68], [-3.75, 5.65, 45.68], [-7.44, 7.2, 45.28], [-10.29, 4.61, 45.28], [-10.55, 8.51, 44.94], [-7.18, 3.3, 44.94], [1.77, 5.4, 44.82], [0.12, 1.93, 44.74], [-2.91, 3.56, 44.74], [-1.57, 6.42, 44.82], [-10.54, 6.42, 43.63], [-8.89, 9.88, 43.71], [-5.85, 8.25, 43.71], [-7.19, 5.4, 43.62], [-13.15, 9.62, 43.51], [-4.58, 2.19, 43.51], [-1.33, 4.61, 43.16], [-1.47, 0.88, 43.17], [-12.72, 5.65, 42.76], [-5.01, 6.16, 42.76], [-8.87, 5.91, 41.9], [-7.37, 9.07, 41.96], [-13.02, 7.87, 41.78], [-11.67, 10.72, 41.87], [-4.71, 3.94, 41.79], [-3.07, 7.41, 41.87], [0.1, 5.9, 41.68], [-1.4, 2.75, 41.62], [-6.83, 3.16, 40.8], [-10.91, 8.65, 40.8], [0.3, 2.03, 40.01], [-1.59, 6.64, 40.07], [-3.09, 3.48, 40.01], [1.79, 5.18, 40.07], [-10.32, 6.47, 40.01], [-5.92, 8.5, 40.08], [-7.41, 5.34, 40.0], [-8.83, 9.63, 40.08], [-12.4, 5.49, 39.28], [-5.33, 6.32, 39.28], [-1.39, 2.75, 38.4], [0.1, 5.91, 38.46], [-3.21, 7.1, 38.3], [-4.57, 4.25, 38.22], [-11.53, 11.03, 38.3], [-13.16, 7.56, 38.22], [-7.37, 9.07, 38.19], [-8.86, 5.91, 38.12], [-6.51, 3.0, 37.32], [-11.22, 8.81, 37.32], [0.03, 4.04, 36.92], [-2.82, 1.45, 36.92], [-3.08, 5.35, 36.58], [-14.64, 6.46, 36.58], [-5.7, 8.56, 36.46], [-7.35, 5.09, 36.38], [-10.38, 6.72, 36.37], [-9.04, 9.58, 36.46], [-3.07, 3.26, 35.27], [-1.42, 6.72, 35.35], [1.62, 5.09, 35.35], [0.28, 2.24, 35.26], [-5.68, 6.46, 35.14], [-12.05, 5.35, 35.15], [-8.8, 7.77, 34.8], [-8.94, 4.04, 34.8], [-5.25, 2.49, 34.4], [-12.48, 9.32, 34.4], [-1.4, 2.75, 33.53], [0.1, 5.91, 33.6], [-5.55, 4.71, 33.42], [-4.2, 7.56, 33.5], [-12.18, 7.1, 33.42], [-10.54, 10.57, 33.5], [-7.37, 9.06, 33.32], [-8.86, 5.91, 33.26], [-14.38, 6.39, 32.78], [-3.38, 5.38, 32.59], [-7.14, 5.15, 31.63], [-9.09, 9.84, 31.72], [-10.54, 6.68, 31.63], [-5.65, 8.5, 31.7], [-3.42, 2.9, 32.14], [1.67, 5.26, 31.84], [-0.1, 2.2, 31.33], [-1.36, 5.96, 31.12], [-5.0, 1.94, 30.36], [-12.85, 9.45, 30.75], [-8.75, 6.09, 29.98], [-7.35, 9.35, 30.13], [-10.75, 10.33, 29.98], [-12.08, 7.34, 29.81], [-4.32, 7.96, 29.73], [-5.56, 4.27, 29.87], [0.71, 7.29, 30.9], [-1.94, 3.68, 30.38], [-14.47, 6.39, 30.08], [-3.6, 5.68, 29.8], [-7.33, 7.53, 28.55], [-10.26, 4.84, 28.48], [-10.53, 8.57, 28.3], [-7.18, 3.55, 28.19], [-10.44, 6.63, 26.83], [-9.06, 10.08, 27.06], [-5.95, 8.83, 26.8], [-6.85, 5.67, 27.07]], "largest_force_eV_per_A": 0.058}, "notes_on_the_results": {"warnings": ["Alone, the slab of PdSe has states deep in its gap, as a face that isn't fully reconstructed does. Its bare levels, the dipole and the work may therefore be far from a real surface's, and so may the line-up where the crystals hardly bond.", "The joined cell has next to no gap in r²SCAN, so the offsets depend on how the states there are filled.", "The joined cell has rearranged, moving an atom of H in MgH₂ by 2.9 Å and an atom of Pd in PdSe by 1.9 Å, and another search could end elsewhere.", "The crystals have begun to react or mix, and the values include that. These atoms have lost at least half of their shortest bonds to their own crystal, and are bonded to the other: 2 H of MgH₂ (from Mg to Se).", "Alone, the slab of PdSe has rearranged, moving an atom of Pd by 2.0 Å, much as in the joined cell. Its bare levels are that slab's, and the work is measured against it."]}, "run_times": ["structure search with the learned potential PET-MAD and D3 (360 atoms): 1,156 s on 16 vCPUs (AMD EPYC).", "r²SCAN+rVV10 potentials and edges of a bulk crystal in our DFT code, 2 runs (6 to 48 atoms): 4 to 15 s each on 16 vCPUs (AMD EPYC).", "HSE06 band edges of a bulk crystal in our DFT code (6 atoms): 4 s on 16 vCPUs (AMD EPYC).", "HSE06 band edges of a bulk crystal in our DFT code (48 atoms): 32 s on 60 vCPUs (AMD EPYC).", "r²SCAN+rVV10 relaxation of a slab in our DFT code, 3 runs (144 to 360 atoms): 82 to 3,535 s each on 16 vCPUs (Intel Xeon).", "r²SCAN+rVV10 single point of a slab in our DFT code (360 atoms): 672 s on 60 vCPUs (Intel Xeon).", "r²SCAN+rVV10 single point of a slab in our DFT code, 2 runs (144 to 216 atoms): 89 to 324 s each on 16 vCPUs (Intel Xeon).", "r²SCAN+rVV10 single point of a slab in our DFT code, with no result as it stopped with an error, 2 runs: 694 to 1,267 s each on 16 vCPUs (Intel Xeon)."]}